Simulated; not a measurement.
{"formula": "Ta8W2Ru", "space_group": "C2/m", "property": "Bader charges", "method": {"name": "r²SCAN, with Bader's analysis of the density", "program": "our DFT code", "known_error": "In our tests on over 100 crystals, our DFT code's and VASP's mean charges of an element differed by 0.01 e in the median, and by about 0.3 e at most, in perchlorates, where our DFT code's match a calculation with all the electrons."}, "notes": ["Sites are numbered by element in the order of the structure's list, and are given only where an element's atoms differ by 0.05 e or more.", "A Bader charge is not an oxidation state: in a salt it's usually smaller, and in an alloy it also counts how the atoms share the space.", "Our own script averages the atoms' charges, and gives any maximum of the density on a bond between two like atoms of a non-metal or metalloid to those atoms.", "Electrons between the atoms, as in an electride, count as an atom's unless the density has a maximum there.", "The values leave out spin–orbit coupling."], "structure": {"cell": {"a": 13.386, "b": 4.599, "c": 7.082, "beta": 120.36}, "sites": [["Ta", "4i", 0.0942, 0, 0.4512], ["Ta", "4i", 0.1804, 0, 0.9172], ["Ta", "4i", 0.3641, 0, 0.8147], ["Ta", "4i", 0.4503, 0, 0.2747], ["W", "4i", 0.2747, 0, 0.3649], ["Ru", "2a", 0, 0, 0]], "relaxed_in": "r²SCAN", "starting_structure": "a guess, made by putting other elements into another crystal's structure, and relaxing or resizing it with learned potentials"}, "values": {"mean_charges_e": {"Ta": 0.39, "W": -0.85, "Ru": -1.42}, "charges_of_unlike_sites_e": {"Ta1": 0.5, "Ta2": 0.33, "Ta3": 0.6, "Ta4": 0.13}, "mean_basin_volumes_Å3": {"Ta": 16.2, "W": 19.4, "Ru": 19.9}}, "ground_state": {"method": "r²SCAN", "program": "our DFT code", "energy_above_hull_meV_per_atom": 2, "magnetic_order": "none"}, "run_times": {"this_property": ["Our DFT code, r²SCAN single point with Bader charges (11 atoms, 525 k-points): 31 s on 16 vCPUs (AMD EPYC)."]}}